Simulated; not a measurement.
{"series": "Core-level shifts of the host's atoms around a guest on a site of Si next to an interstitial Cu in α-quartz SiO₂", "what_changes": "the guest and the charge, and with them at times the shape or the kind of site", "about": "These values are gathered from the members' own records, and the series may have further members that aren't given here. A pair of members is compared in the methods that have both. The methods disagree on it if two put it in opposite orders, each by more than any stated margin, and it's otherwise too close to tell if one is within that margin. Signs are counted likewise. A percentage is null where the mean size is within the margin. Agreement between methods doesn't show that they're right.", "quantities": [{"quantity": "the O 1s shift of any O that is bonded to H, or else of the defect's own O, or else of the one whose bonds it changes most, or if our count of bonds finds none, of the one within 5.5 Å that has the largest initial-state shift, against its own site in the perfect crystal (or, if it's on none, the mean of the sites), in eV", "methods_and_checks": ["Each is a ΔSCF shift in VASP, with a whole core hole, on r²SCAN's structure in a cell of 144 sites, and is positive for a higher binding energy. A small v is a vacancy. This method missed its lab check: r²SCAN's shifts of hosts' atoms were a mean 56% off those measured for the same bonds at surfaces, at interfaces and in films, mostly too large at charged defects and too small at neutral ones, and its shifts of guests were 89% off. That of Si–H in silicon had the wrong sign, and no metal's line was checked."], "members": [{"member": "Al_Si–Cu_i(0)", "note": "The O is on or near a site of its own, 1.8 Å from the nearest part of the defect, and has 1 Si at 1.61 Å, 1 Al at 1.77 Å and 1 Cu at 2.11 Å. Another O's initial-state shift in r²SCAN is the other way, +1.25 eV against this one's -0.36.", "r²SCAN": -0.79, "HSE06": -0.79, "PBEsol": -0.72}, {"member": "B_Si–Cu_i(0)", "note": "The O is on or near a site of its own, 1.5 Å from the nearest part of the defect, and has 1 B at 1.52 Å, 1 Si at 1.62 Å and 1 Cu at 2.04 Å. Another O's initial-state shift in r²SCAN is the other way, +1.21 eV against this one's -0.21.", "r²SCAN": -0.6, "HSE06": -0.62, "PBEsol": -0.5}, {"member": "C_Si–Cu_i(+1)", "note": "The O is on or near a site of its own, 1.4 Å from the nearest part of the defect, and has 1 C at 1.45 Å, 1 Si at 1.68 Å and 1 Cu at 2.06 Å.", "r²SCAN": 1.61, "HSE06": 1.65, "PBEsol": 1.64}, {"member": "Ga_Si–Cu_i(0)", "note": "The O is on or near a site of its own, 1.9 Å from the nearest part of the defect, and has 1 Si at 1.61 Å, 1 Ga at 1.87 Å and 1 Cu at 2.01 Å. Another O's initial-state shift in r²SCAN is the other way, +1.19 eV against this one's -0.10.", "r²SCAN": -0.74, "HSE06": -0.75, "PBEsol": -0.64}, {"member": "Ge_Si–Cu_i(+1)", "note": "The O is on or near a site of its own, 1.8 Å from the nearest part of the defect, and has 1 Si at 1.66 Å, 1 Ge at 1.79 Å and 1 Cu at 1.92 Å.", "r²SCAN": 1.52, "HSE06": 1.53, "PBEsol": 1.55}, {"member": "Hf_Si–Cu_i(+1)", "note": "The O is on or near a site of its own, 2.0 Å from the nearest part of the defect, and has 1 Si at 1.63 Å, 1 Hf at 1.97 Å and 1 Cu at 2.05 Å.", "r²SCAN": 0.62, "HSE06": 0.67, "PBEsol": 0.68}, {"member": "Mg_Si–Cu_i(-1)", "note": "The O is on or near a site of its own, 2.0 Å from the nearest part of the defect, and has 1 Si at 1.58 Å, 1 Mg at 1.95 Å and 1 Cu at 1.98 Å.", "r²SCAN": -2.5, "HSE06": -2.54, "PBEsol": -2.37}, {"member": "Sn_Si–Cu_i(+1)", "note": "The O is on or near a site of its own, 1.9 Å from the nearest part of the defect, and has 1 Si at 1.65 Å, 1 Cu at 1.89 Å and 1 Sn at 1.99 Å.", "r²SCAN": 1.14, "HSE06": 1.15, "PBEsol": 1.18}, {"member": "Zr_Si–Cu_i(+1)", "note": "The O is on or near a site of its own, 2.0 Å from the nearest part of the defect, and has 1 Si at 1.63 Å, 1 Zr at 2.00 Å and 1 Cu at 2.04 Å.", "r²SCAN": 0.49, "HSE06": 0.53, "PBEsol": 0.55}], "agreement": {"margin": 0.1, "all methods": {"on_each_member's_sign": {"agree": 9, "disagree": 0}, "on_each_pair's_order": {"agree": 34, "disagree": 0, "too_close_to_tell": 2}}, "HSE06 against r²SCAN": {"on_each_member's_sign": {"agree": 9, "disagree": 0}, "on_each_pair's_order": {"agree": 34, "disagree": 0, "too_close_to_tell": 2}, "mean_difference": 0.00889, "mean_absolute_difference_as_percent_of_the_mean_size": 2.2, "mean_absolute_difference_in_changes_between_members_as_percent_of_their_mean_size": 2.3}, "PBEsol against r²SCAN": {"on_each_member's_sign": {"agree": 9, "disagree": 0}, "on_each_pair's_order": {"agree": 34, "disagree": 0, "too_close_to_tell": 2}, "mean_difference": 0.0689, "mean_absolute_difference_as_percent_of_the_mean_size": 6.2, "mean_absolute_difference_in_changes_between_members_as_percent_of_their_mean_size": 2.6}}}]}